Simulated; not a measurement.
{"material": "R-3m Sr₂NI(10-14) on F-43m TiNiSn(110)", "family": "junctions of semiconductors and insulators", "design": {"substrate": "TiNiSn", "film": "Sr2NI", "fit": 1}, "method": "One abrupt interface between two stoichiometric slabs in vacuum, at 0 K, with the film strained to the substrate. Indices are on the axes of each space group's standard setting. Each crystal was relaxed beforehand in r²SCAN+rVV10 in VASP. The learned potential PET-MAD ranked its faces and endings, and with D3 chose the arrangement, and but for magnetic metals and some other magnets set the film's thinning and inner displacements and each slab's far face, which DFT holds as they are. r²SCAN+rVV10 in our DFT code (PAW, 480 eV, dipole correction) relaxed up to 6 Å on each side of the interface, and the same atoms of each slab alone, for up to three pairs of endings. The values are those of the pair with the highest work of separation less the cost of its two cuts, which is the potential's less what the bare slabs gain in DFT. Band edges are those of the unstrained bulk crystals in HSE06, plus any spin–orbit shift from r²SCAN in VASP, lined up by the atoms' potentials in each slab's middle, and followed to the interface along any field there.", "check_against_measurements": {"summary": "The valence offsets were compared with published measurements on 103 pairs, whatever face was measured, and the conduction offsets on 40, many of them derived from measured gaps. They were 0.91 and 0.93 eV off (root mean square). Half of the valence offsets were within 0.38 eV, but 19 missed by over 1 eV, and the worst by 3.9 eV. Sorted afterwards, those with a face that is said to be made neutral by a partly filled plane, or with a warning of a field, did no better than predicting no change, and those with a gap of over 6 eV were about 1.2 eV off. The work and the dipole are unchecked. About a fifth of the library was added after this comparison: most of its magnets, ordered alloys and semimetals, every crystal of over 24 atoms, and those with Pr, Nd or a noble gas.", "properties": {"valence offset": {"bar": "missed, with a mean error in a change of 0.92 eV, against a bar of 0.35 and 1.76 for predicting no change", "least_change_taken_as_resolved": "0.95 eV"}, "conduction offset": {"bar": "missed, with a mean error in a change of 0.70 eV, against a bar of 0.35 and 1.42 for predicting no change", "least_change_taken_as_resolved": "0.95 eV"}}}, "known_limit": "Our DFT code often warns that a k-mesh, which is shifted off Γ, lacks the crystal's symmetry. For 107 bulk crystals with that warning, the HSE06 gaps were within 0.1 eV of VASP's. Its effect on the slabs is untested.", "warnings": ["Nothing tests how far the two crystals would react in time, or whether this interface could be grown. Other faces, endings or oxygen contents can give very different values."], "caution": "Some of these results are doubtful; see the notes after them.", "substrate": {"formula": "TiNiSn", "space_group": "F-43m", "lattice_lengths_A": [5.893, 5.893, 5.893], "face": "(110)", "cells_in_the_ending": 1, "outer_planes_before_relaxing": "TiNiSn, TiNiSn at 2.1 Å", "on_the_relaxed_bare_face": "each element's outermost atom lies at a depth of 0.0 Å for Sn, 0.3 Å for Ti and 0.3 Å for Ni", "hse06_gap_eV": 0.6, "r2scan_rvv10_gap_without_spin_orbit_coupling_eV": 0.54, "spin_orbit_coupling_included": true, "bare_ionisation_energy_eV": 4.87, "bare_electron_affinity_eV": 4.27}, "film": {"formula": "Sr2NI", "space_group": "R-3m", "lattice_lengths_A": [4.003, 4.003, 23.135], "face": "(10-14)", "cells_in_the_ending": 1, "outer_planes_before_relaxing": "Sr, NI at 0.3 Å, Sr at 0.6 Å, Sr at 3.0 Å", "on_the_relaxed_bare_face": "each element's outermost atom lies at a depth of 0.0 Å for I, 0.2 Å for Sr and 0.7 Å for N", "note": "The lattice lengths are the unstrained crystal's, and the bare levels the strained film's.", "hse06_gap_eV": 2.8, "r2scan_rvv10_gap_without_spin_orbit_coupling_eV": 2.2, "spin_orbit_coupling_included": true, "bare_ionisation_energy_eV": 4.26, "bare_electron_affinity_eV": 1.46}, "fit": "2 cells of Sr₂NI(10-14) on 3 of TiNiSn(110), with [1-210] along [1-10], in 73.7 Å² and 155 atoms; the film is strained by +4.1% and −1.7% in the plane and −0.3% along its normal", "values": {"valence_offset_eV": -1.68, "conduction_offset_eV": 0.52, "work_of_separation_J_per_m2": 1.33, "shortest_distance_across_A": 1.88, "interface_dipole_eV": -2.29, "alignment": "straddling (type I), with the lower conduction edge in TiNiSn and the higher valence edge in TiNiSn"}, "standard_errors": {}, "definitions": {"valence_offset_eV": "The film's valence edge less the substrate's.", "conduction_offset_eV": "The film's conduction edge less the substrate's.", "work_of_separation_J_per_m2": "The energy to part the interface into two relaxed slabs, with the film still strained.", "shortest_distance_across_A": "The shortest distance between an atom of the substrate and one of the film.", "interface_dipole_eV": "How far joining raises the film's levels against the substrate's, from where a common vacuum level puts them."}, "search": ["the learned potential PET-MAD, with D3's dispersion, relaxed 32 placings, and has a work of separation of 1.45 J/m² for this one", "TiNiSn ends, before relaxing and in one cell of its face, in TiNiSn, TiNiSn at 2.1 Å", "Sr₂NI ends, before relaxing and in one cell of its face, in Sr, NI at 0.3 Å, Sr at 0.6 Å, Sr at 3.0 Å"], "other_endings": [], "bonding": "shortest distance across 1.88 Å (N–Ti, the film's atom first); contacts within 1.17 times their covalent radii and 0.7 Å of both atoms' shortest: N–Ti 1.4 per nm² at 1.88 Å, N–Sn 1.4 per nm² at 2.35 Å, Sr–Ni 4.1 per nm² at 2.74–3.42 Å, I–Ti 2.7 per nm² at 3.08–3.09 Å, Sr–Sn 2.7 per nm² at 3.29 Å", "structure": {"cell_A": [[4.167, 0.0, 0.0], [0.0, 17.679, 0.0], [0.0, 0.0, 56.0]], "symbols": "Ti Ni Sn Ti Ni Sn Ti Ni Sn Ti Ni Sn Ti Ni Sn Ti Ni Sn Ti Ni Sn Ti Ni Sn Ti Ni Sn Ti Ni Sn Ti Ni Sn Ti Ni Sn Ti Ni Sn Ti Ni Sn Ti Ni Sn Ti Ni Sn Ti Ni Sn Ti Ni Sn Ti Ni Sn Ti Ni Sn Ti Ni Sn Ti Ni Sn Ti Ni Sn Ti Ni Sn Ti Ni Sn Ti Ni Sn Ti Ni Sn Ti Ni Sn Ti Ni Sn Ti Ni Sn Ti Ni Sn Ti Ni Sn Ti Ni Sn Sr N I Sr Sr N I Sr Sr N I Sr Sr N I Sr Sr N I Sr Sr N I Sr Sr N I Sr Sr N I Sr Sr N I Sr Sr N I Sr Sr N I Sr Sr N I Sr Sr N I Sr Sr N I Sr", "substrate_atoms": 99, "positions_from_the_learned_potential_A": [[0.0, 17.58, 7.43], [2.08, 4.35, 7.42], [0.0, 2.87, 7.14], [2.09, 2.94, 9.34], [0.0, 1.46, 9.37], [2.08, 0.01, 9.41], [0.0, 0.0, 11.46], [2.08, 4.42, 11.46], [4.17, 2.95, 11.44], [2.08, 2.95, 13.53], [0.0, 1.47, 13.53], [2.08, 0.0, 13.53], [0.0, 0.0, 15.61], [2.08, 4.42, 15.61], [0.0, 2.95, 15.61], [2.08, 2.95, 17.69], [0.0, 1.47, 17.69], [2.08, 0.0, 17.69], [0.0, 0.0, 19.78], [2.08, 4.42, 19.78], [0.0, 2.95, 19.78], [2.08, 2.95, 21.86], [0.0, 1.47, 21.86], [2.08, 0.0, 21.86], [0.0, 17.68, 23.95], [2.08, 4.46, 23.93], [4.16, 2.98, 23.89], [2.08, 2.91, 25.95], [0.0, 1.44, 25.87], [2.08, 0.01, 26.07], [0.0, 17.59, 28.72], [2.08, 4.29, 27.94], [4.17, 2.76, 27.96], [0.0, 5.79, 7.43], [2.08, 10.25, 7.42], [0.0, 8.76, 7.14], [2.09, 8.84, 9.34], [0.0, 7.36, 9.37], [2.08, 5.9, 9.41], [0.0, 5.9, 11.46], [2.08, 10.31, 11.46], [4.17, 8.84, 11.44], [2.08, 8.84, 13.53], [0.0, 7.37, 13.53], [2.08, 5.89, 13.53], [0.0, 5.89, 15.61], [2.08, 10.31, 15.61], [0.0, 8.84, 15.61], [2.08, 8.84, 17.69], [0.0, 7.37, 17.69], [2.08, 5.89, 17.69], [0.0, 5.89, 19.78], [2.08, 10.31, 19.78], [0.0, 8.84, 19.78], [2.08, 8.84, 21.86], [0.0, 7.37, 21.86], [2.08, 5.89, 21.86], [0.0, 5.92, 23.96], [2.08, 10.28, 23.92], [4.16, 8.82, 24.02], [2.08, 8.84, 26.18], [4.17, 7.38, 26.21], [2.08, 5.92, 26.03], [0.0, 5.6, 28.04], [2.08, 10.38, 27.98], [0.0, 8.83, 28.56], [0.0, 11.68, 7.43], [2.08, 16.14, 7.42], [0.0, 14.66, 7.14], [2.09, 14.73, 9.34], [0.0, 13.25, 9.37], [2.08, 11.8, 9.41], [0.0, 11.79, 11.46], [2.08, 16.2, 11.46], [4.17, 14.73, 11.44], [2.08, 14.73, 13.53], [0.0, 13.26, 13.53], [2.08, 11.79, 13.53], [0.0, 11.79, 15.61], [2.08, 16.21, 15.61], [0.0, 14.73, 15.61], [2.08, 14.73, 17.69], [0.0, 13.26, 17.69], [2.08, 11.79, 17.69], [0.0, 11.79, 19.78], [2.08, 16.21, 19.78], [0.0, 14.73, 19.78], [2.08, 14.73, 21.86], [0.0, 13.26, 21.86], [2.08, 11.79, 21.86], [0.0, 11.76, 23.9], [2.08, 16.2, 23.94], [4.17, 14.74, 23.9], [2.08, 14.74, 25.93], [0.0, 13.25, 25.97], [2.08, 11.81, 25.92], [0.0, 11.73, 27.94], [2.08, 16.24, 28.07], [4.17, 14.91, 27.86], [2.09, 5.59, 48.69], [0.01, 7.09, 48.23], [0.01, 2.72, 48.86], [2.09, 0.04, 48.13], [0.0, 7.25, 45.79], [2.09, 0.16, 45.54], [2.1, 4.49, 45.57], [0.02, 1.83, 45.25], [2.1, 0.15, 42.93], [0.02, 1.86, 42.6], [0.02, 6.27, 42.6], [2.1, 3.56, 42.26], [0.01, 1.9, 39.97], [2.1, 3.61, 39.64], [2.1, 8.03, 39.64], [0.02, 5.32, 39.29], [2.1, 3.66, 37.01], [0.02, 5.36, 36.67], [0.02, 0.94, 36.68], [2.1, 7.07, 36.33], [0.02, 5.4, 34.1], [2.09, 7.13, 33.74], [2.1, 2.6, 33.66], [0.01, 8.72, 33.43], [2.09, 7.12, 30.96], [0.0, 17.67, 30.59], [0.01, 4.68, 30.96], [2.08, 1.97, 30.35], [2.09, 14.43, 48.69], [0.01, 15.93, 48.23], [0.01, 11.56, 48.86], [2.09, 8.88, 48.13], [0.0, 16.09, 45.79], [2.09, 8.99, 45.54], [2.1, 13.33, 45.57], [0.02, 10.67, 45.25], [2.1, 8.99, 42.93], [0.02, 10.7, 42.6], [0.02, 15.11, 42.6], [2.1, 12.4, 42.26], [0.01, 10.74, 39.97], [2.1, 12.45, 39.64], [2.1, 16.87, 39.64], [0.02, 14.16, 39.29], [2.1, 12.5, 37.01], [0.02, 14.2, 36.67], [0.02, 9.78, 36.68], [2.1, 15.91, 36.33], [0.02, 14.21, 34.05], [2.09, 15.95, 33.63], [2.1, 11.53, 33.8], [0.01, 17.59, 33.33], [2.09, 15.91, 30.92], [0.0, 8.79, 30.88], [0.01, 13.04, 30.74], [2.09, 10.43, 30.73]], "relaxed_positions_A": [[0.0, 17.58, 7.43], [2.08, 4.35, 7.42], [0.0, 2.87, 7.14], [2.09, 2.94, 9.34], [0.0, 1.46, 9.37], [2.08, 0.01, 9.41], [0.0, 0.0, 11.46], [2.08, 4.42, 11.46], [4.17, 2.95, 11.44], [2.08, 2.95, 13.53], [0.0, 1.47, 13.53], [2.08, 0.0, 13.53], [0.0, 0.0, 15.61], [2.08, 4.42, 15.61], [0.0, 2.95, 15.61], [2.08, 2.95, 17.69], [0.0, 1.47, 17.69], [2.08, 0.0, 17.69], [0.0, 0.0, 19.78], [2.08, 4.42, 19.78], [0.0, 2.95, 19.78], [2.08, 2.95, 21.86], [0.0, 1.47, 21.86], [2.08, 0.0, 21.86], [0.0, 17.68, 23.94], [2.08, 4.46, 23.94], [4.17, 2.98, 23.89], [2.08, 2.91, 25.96], [0.0, 1.44, 25.86], [2.08, 0.03, 26.06], [0.0, 17.58, 28.73], [2.08, 4.28, 27.96], [4.17, 2.72, 27.98], [0.0, 5.79, 7.43], [2.08, 10.25, 7.42], [0.0, 8.76, 7.14], [2.09, 8.84, 9.34], [0.0, 7.36, 9.37], [2.08, 5.9, 9.41], [0.0, 5.9, 11.46], [2.08, 10.31, 11.46], [4.17, 8.84, 11.44], [2.08, 8.84, 13.53], [0.0, 7.37, 13.53], [2.08, 5.89, 13.53], [0.0, 5.89, 15.61], [2.08, 10.31, 15.61], [0.0, 8.84, 15.61], [2.08, 8.84, 17.69], [0.0, 7.37, 17.69], [2.08, 5.89, 17.69], [0.0, 5.89, 19.78], [2.08, 10.31, 19.78], [0.0, 8.84, 19.78], [2.08, 8.84, 21.86], [0.0, 7.37, 21.86], [2.08, 5.89, 21.86], [0.0, 5.91, 23.98], [2.08, 10.29, 23.93], [4.17, 8.82, 24.01], [2.08, 8.86, 26.16], [4.17, 7.38, 26.21], [2.08, 5.92, 26.05], [0.0, 5.55, 27.98], [2.09, 10.39, 27.97], [0.0, 8.88, 28.49], [0.0, 11.68, 7.43], [2.08, 16.14, 7.42], [0.0, 14.66, 7.14], [2.09, 14.73, 9.34], [0.0, 13.25, 9.37], [2.08, 11.8, 9.41], [0.0, 11.79, 11.46], [2.08, 16.2, 11.46], [4.17, 14.73, 11.44], [2.08, 14.73, 13.53], [0.0, 13.26, 13.53], [2.08, 11.79, 13.53], [0.0, 11.79, 15.61], [2.08, 16.21, 15.61], [0.0, 14.73, 15.61], [2.08, 14.73, 17.69], [0.0, 13.26, 17.69], [2.08, 11.79, 17.69], [0.0, 11.79, 19.78], [2.08, 16.21, 19.78], [0.0, 14.73, 19.78], [2.08, 14.73, 21.86], [0.0, 13.26, 21.86], [2.08, 11.79, 21.86], [0.0, 11.76, 23.92], [2.08, 16.2, 23.94], [4.17, 14.74, 23.91], [2.08, 14.74, 25.98], [0.0, 13.28, 25.99], [2.08, 11.83, 25.94], [0.0, 11.73, 27.94], [2.09, 16.27, 28.08], [4.17, 14.9, 27.91], [2.08, 5.57, 48.69], [-0.0, 7.07, 48.23], [-0.0, 2.69, 48.85], [2.08, 0.01, 48.13], [-0.01, 7.22, 45.78], [2.08, 0.13, 45.53], [2.08, 4.46, 45.57], [0.01, 1.8, 45.25], [2.09, 0.13, 42.93], [0.0, 1.83, 42.59], [0.01, 6.25, 42.6], [2.09, 3.54, 42.25], [0.0, 1.88, 39.96], [2.09, 3.58, 39.63], [2.09, 8.0, 39.63], [0.01, 5.29, 39.29], [2.09, 3.63, 37.0], [0.0, 5.33, 36.67], [0.01, 0.91, 36.67], [2.09, 7.04, 36.32], [0.01, 5.38, 34.08], [2.09, 7.09, 33.77], [2.09, 2.58, 33.67], [0.0, 8.67, 33.39], [2.09, 7.09, 30.91], [0.0, 17.63, 30.61], [0.0, 4.63, 30.92], [2.09, 1.87, 30.38], [2.08, 14.41, 48.69], [-0.0, 15.91, 48.23], [-0.0, 11.53, 48.85], [2.08, 8.85, 48.13], [-0.01, 16.06, 45.78], [2.08, 8.97, 45.53], [2.08, 13.3, 45.57], [0.01, 10.64, 45.25], [2.09, 8.97, 42.93], [0.0, 10.67, 42.59], [0.01, 15.09, 42.6], [2.09, 12.38, 42.25], [0.0, 10.72, 39.96], [2.09, 12.42, 39.63], [2.09, 16.84, 39.63], [0.01, 14.13, 39.29], [2.09, 12.47, 37.0], [0.0, 14.17, 36.67], [0.01, 9.75, 36.67], [2.09, 15.88, 36.32], [0.01, 14.18, 34.04], [2.09, 15.92, 33.65], [2.09, 11.49, 33.81], [0.0, 17.56, 33.33], [2.09, 15.83, 30.93], [0.0, 8.72, 30.83], [0.0, 13.05, 30.73], [2.09, 10.41, 30.71]], "largest_force_eV_per_A": 0.028}, "notes_on_the_results": {"warnings": ["The joined cell has next to no gap in r²SCAN, so the offsets depend on how the states there are filled."]}, "run_times": ["structure search with the learned potential PET-MAD and D3 (155 atoms): 213 s on 16 vCPUs (AMD EPYC).", "r²SCAN+rVV10 potentials and edges of a bulk crystal in our DFT code, 2 runs (3 to 4 atoms): 5 to 7 s each on 16 vCPUs (AMD EPYC).", "HSE06 band edges of a bulk crystal in our DFT code, 2 runs (3 to 4 atoms): 7 to 9 s each on 16 vCPUs (AMD EPYC, Intel Xeon).", "r²SCAN+rVV10 relaxation of a slab in our DFT code, 3 runs (56 to 155 atoms): 69 to 775 s each on 16 vCPUs (AMD EPYC, Intel Xeon).", "r²SCAN+rVV10 single point of a slab in our DFT code, 3 runs (56 to 155 atoms): 49 to 455 s each on 16 vCPUs (AMD EPYC, Intel Xeon)."]}